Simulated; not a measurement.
{"formula": "RaN2", "space_group": "C2/c", "property": "a calculation that gave no result", "of": {"calculation": "the phonons' Boltzmann equation", "settings": {"functional": "r2SCAN", "temperature": 300, "grain": 100}}, "method": {"name": "the phonons' Boltzmann equation, for the crystal as relaxed in r²SCAN", "program": "dft"}, "notes": ["The remaining notes are on the crystal's structure and ground state.", "Nearly all the compounds of Ra from which the hull is built are copies of like elements' compounds, so a missing competing phase is likelier than usual."], "caution": "The crystal's structure or ground state is in some doubt; see the notes after the results.", "structure": {"cell": {"a": 7.377, "b": 4.533, "c": 7.558, "beta": 105.34}, "sites": [["Ra", "4e", 0, 0.1993, 0.25], ["N", "8f", 0.204, 0.3526, 0.9563]], "relaxed_in": "r²SCAN", "starting_structure": "a guess, made by putting other elements into another crystal's structure, with its cell estimated from like compounds, by learned potentials and a fit to DFT's volumes"}, "ground_state": {"method": "r²SCAN", "program": "dft", "energy_above_hull_meV_per_atom": 0, "magnetic_order": "antiferromagnetic"}, "notes_on_the_results": {"notes": ["The conductivity isn't settled, since in 2 of the first 2 pairs of displaced supercells the electrons settled with other magnetic moments than the crystal's at rest. The supercells have other k-points and another smearing than the ground state, which can change a metal's moments too.", "The remaining notes are on the crystal's structure and ground state.", "Only some starts reach its moments, and DFT often gives such a metal moments that the real one lacks, so this one's may not be real.", "In its magnetic order, a distortion strains the crystal by up to 0.5%, which is averaged out in the structure that is given."]}, "run_times": {"this_calculation": ["Drawing of randomly displaced supercells: 1 s on 4 vCPUs (AMD EPYC).", "r²SCAN single point, 2 runs (60 atoms, 3×3×3 k-mesh, spin-polarised): 37 to 44 min each on 32 vCPUs (Intel Xeon).", "r²SCAN single point, 2 runs (36 atoms, 3×3×3 k-mesh, spin-polarised): 2.8 to 3.3 min each on 16 vCPUs (Intel Xeon).", "r²SCAN single point, with its SCF unconverged (60 atoms, 3×3×3 k-mesh, spin-polarised): 31 min on 16 vCPUs (Intel Xeon).", "Together these used 53 vCPU-hours."]}}